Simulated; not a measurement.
{"formula": "Ra4Au3", "space_group": "C2/m", "property": "plasma frequency and Fermi velocity", "method": {"name": "r²SCAN", "program": "The DFT code and BoltzTraP2 26.3.1", "known_error": "In our tests on 28 metals, its plasma frequencies missed the measured ones by 13% in the median and were mostly too high, most of all in the magnets Fe and FeSn, at 1.7 and 2.6 times the measured."}, "notes": ["BoltzTraP2 interpolated the bands from 463 irreducible k-points. The sums over the Fermi surface are at 300 K, without spin–orbit coupling. The plasma frequency is Drude's, unscreened. All electrons are taken to have one mean free path λ, which isn't calculated. Correlations that make electrons heavier are left out.", "The remaining notes are on the crystal's structure and ground state.", "Nearly all the compounds of Ra from which the hull is built are copies of like elements' compounds, so a missing competing phase is likelier than usual."], "caution": "The crystal's structure or ground state is in some doubt; see the notes after the results.", "structure": {"cell": {"a": 17.734, "b": 4.893, "c": 8.399, "beta": 118.36}, "sites": [["Ra", "4i", 0.1303, 0, 0.8036], ["Ra", "4i", 0.3716, 0, 0.7127], ["Au", "2a", 0, 0, 0], ["Au", "4i", 0.255, 0, 0.2549]], "relaxed_in": "r²SCAN", "starting_structure": "a guess, made by putting other elements into another crystal's structure, with its cell estimated from like compounds, by learned potentials and a fit to DFT's volumes"}, "values": {"plasma_frequency_eV": 2.5, "rms_fermi_velocity_1e5_m_per_s": 4.4, "resistivity_times_mean_free_path_1e-16_ohm_m2": 36.0, "lowest_plasma_frequency_eV": 2.15, "highest_plasma_frequency_eV": 2.75, "resistivity_times_mean_free_path_along_best_axis_1e-16_ohm_m2": 30.6, "resistivity_times_mean_free_path_along_worst_axis_1e-16_ohm_m2": 46.2}, "ground_state": {"method": "r²SCAN", "program": "dft", "energy_above_hull_meV_per_atom": 8, "magnetic_order": "none"}, "notes_on_the_results": {"notes": ["The plasma frequency is 2.75 eV at 7° from the normal to the bc plane, 2.57 along b and 2.15 at 7° from c, with a root mean square of 2.50. On their own k-mesh, these sums have 0.57 states per eV and atom at the Fermi level.", "The resistivity times λ is 30.6 × 10⁻¹⁶ Ω m² at 8° from the normal to the bc plane, 34.6 along b and 46.2 at 8° from c, with a harmonic mean of 36.0.", "The remaining notes are on the crystal's structure and ground state.", "The crystal's relaxation moved far from the starting structure."]}, "run_times": {"this_property": ["r²SCAN single point with band energies, 5 runs (7 atoms, 135 k-points): from 23 s (bands at 72 k-points) to 88 s (bands at 176 k-points) on 16 vCPUs (Intel Xeon), summing to 4.5 min.", "BoltzTraP2, band interpolation and Boltzmann transport, 3 runs (7 atoms, 4 bands): from 3 s (72 irreducible k-points) to 3 s (463 irreducible k-points) on 4 vCPUs (AMD EPYC), summing to 9 s.", "Together these used 73 vCPU-minutes."]}}